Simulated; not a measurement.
{"material": "Fm-3m BaF₂(110) on F-43m NbFeSb(110)", "family": "junctions of semiconductors and insulators", "design": {"substrate": "NbFeSb", "film": "BaF2", "fit": 1}, "method": "One abrupt interface between two stoichiometric slabs in vacuum, at 0 K, with the film strained to the substrate. Indices are on the axes of each space group's standard setting. Each crystal was relaxed beforehand in r²SCAN+rVV10 in VASP. The learned potential PET-MAD ranked its faces and endings, and with D3 chose the arrangement, and but for magnetic metals and some other magnets set the film's thinning and inner displacements and each slab's far face, which DFT holds as they are. r²SCAN+rVV10 in our DFT code (PAW, 480 eV, dipole correction) relaxed up to 6 Å on each side of the interface, and the same atoms of each slab alone, for up to three pairs of endings. The values are those of the pair with the highest work of separation less the cost of its two cuts, which is the potential's less what the bare slabs gain in DFT. Band edges are those of the unstrained bulk crystals in HSE06, plus any spin–orbit shift from r²SCAN in VASP, lined up by the atoms' potentials in each slab's middle, and followed to the interface along any field there.", "check_against_measurements": {"summary": "The valence offsets were compared with published measurements on 103 pairs, whatever face was measured, and the conduction offsets on 40, many of them derived from measured gaps. They were 0.91 and 0.93 eV off (root mean square). Half of the valence offsets were within 0.38 eV, but 19 missed by over 1 eV, and the worst by 3.9 eV. Sorted afterwards, those with a face that is said to be made neutral by a partly filled plane, or with a warning of a field, did no better than predicting no change, and those with a gap of over 6 eV were about 1.2 eV off. The work and the dipole are unchecked. About a fifth of the library was added after this comparison: most of its magnets, ordered alloys and semimetals, every crystal of over 24 atoms, and those with Pr, Nd or a noble gas.", "properties": {"valence offset": {"bar": "missed, with a mean error in a change of 0.92 eV, against a bar of 0.35 and 1.76 for predicting no change", "least_change_taken_as_resolved": "0.95 eV"}, "conduction offset": {"bar": "missed, with a mean error in a change of 0.70 eV, against a bar of 0.35 and 1.42 for predicting no change", "least_change_taken_as_resolved": "0.95 eV"}}}, "known_limit": "Our DFT code often warns that a k-mesh, which is shifted off Γ, lacks the crystal's symmetry. For 107 bulk crystals with that warning, the HSE06 gaps were within 0.1 eV of VASP's. Its effect on the slabs is untested.", "warnings": ["Nothing tests how far the two crystals would react in time, or whether this interface could be grown. Other faces, endings or oxygen contents can give very different values."], "caution": "Some of these results are doubtful; see the notes after them.", "substrate": {"formula": "NbFeSb", "space_group": "F-43m", "lattice_lengths_A": [5.91, 5.91, 5.91], "face": "(110)", "cells_in_the_ending": 1, "outer_planes_before_relaxing": "NbFeSb, NbFeSb at 2.1 Å", "on_the_relaxed_bare_face": "each element's outermost atom lies at a depth of 0.0 Å for Sb, 0.3 Å for Nb and 0.3 Å for Fe", "hse06_gap_eV": 1.26, "r2scan_rvv10_gap_without_spin_orbit_coupling_eV": 0.75, "spin_orbit_coupling_included": true, "bare_ionisation_energy_eV": 4.7, "bare_electron_affinity_eV": 3.44}, "film": {"formula": "BaF2", "space_group": "Fm-3m", "lattice_lengths_A": [6.155, 6.155, 6.155], "face": "(110)", "cells_in_the_ending": 1, "outer_planes_before_relaxing": "BaF₂, BaF₂ at 2.2 Å", "on_the_relaxed_bare_face": "each element's outermost atom lies at a depth of 0.0 Å for F and 0.1 Å for Ba", "note": "The lattice lengths are the unstrained crystal's, and the bare levels the strained film's.", "hse06_gap_eV": 8.84, "r2scan_rvv10_gap_without_spin_orbit_coupling_eV": 7.31, "spin_orbit_coupling_included": true, "bare_ionisation_energy_eV": 8.24, "bare_electron_affinity_eV": -0.59}, "fit": "1 cell of BaF₂(110) on 1 of NbFeSb(110), with [1-10] along [1-10], in 24.7 Å² and 60 atoms; the film is strained by −4.0% and −4.0% in the plane and +3.8% along its normal", "values": {"valence_offset_eV": -5.89, "conduction_offset_eV": 1.69, "work_of_separation_J_per_m2": 0.96, "shortest_distance_across_A": 2.12, "interface_dipole_eV": -2.35, "alignment": "straddling (type I), with the lower conduction edge in NbFeSb and the higher valence edge in NbFeSb"}, "standard_errors": {}, "definitions": {"valence_offset_eV": "The film's valence edge less the substrate's.", "conduction_offset_eV": "The film's conduction edge less the substrate's.", "work_of_separation_J_per_m2": "The energy to part the interface into two relaxed slabs, with the film still strained.", "shortest_distance_across_A": "The shortest distance between an atom of the substrate and one of the film.", "interface_dipole_eV": "How far joining raises the film's levels against the substrate's, from where a common vacuum level puts them."}, "search": ["the learned potential PET-MAD, with D3's dispersion, relaxed 32 placings, and has a work of separation of 1.05 J/m² for this one", "NbFeSb ends, before relaxing and in one cell of its face, in NbFeSb, NbFeSb at 2.1 Å", "BaF₂ ends, before relaxing and in one cell of its face, in BaF₂, BaF₂ at 2.2 Å"], "other_endings": [], "bonding": "shortest distance across 2.12 Å (F–Nb, the film's atom first); contacts within 1.17 times their covalent radii and 0.7 Å of both atoms' shortest: F–Nb 4.0 per nm² at 2.12 Å, Ba–Sb 8.1 per nm² at 3.62 Å, Ba–Fe 4.0 per nm² at 4.00 Å", "structure": {"cell_A": [[4.179, 0.0, 0.0], [0.0, 5.91, 0.0], [0.0, 0.0, 56.0]], "symbols": "Nb Fe Sb Nb Fe Sb Nb Fe Sb Nb Fe Sb Nb Fe Sb Nb Fe Sb Nb Fe Sb Nb Fe Sb Nb Fe Sb Nb Fe Sb Nb Fe Sb Ba F F Ba F F Ba F F Ba F F Ba F F Ba F F Ba F F Ba F F Ba F F", "substrate_atoms": 33, "positions_from_the_learned_potential_A": [[4.18, 0.05, 7.24], [2.09, 1.48, 7.3], [4.18, 3.04, 6.95], [2.09, 2.96, 9.14], [0.0, 4.49, 9.21], [2.09, 0.0, 9.28], [0.0, 0.02, 11.34], [2.09, 1.49, 11.34], [4.18, 2.97, 11.28], [2.09, 2.96, 13.4], [0.0, 4.43, 13.4], [2.09, 5.91, 13.4], [0.0, 0.0, 15.49], [2.09, 1.48, 15.49], [0.0, 2.96, 15.49], [2.09, 2.96, 17.58], [0.0, 4.43, 17.58], [2.09, 0.0, 17.58], [0.0, 0.0, 19.67], [2.09, 1.48, 19.67], [0.0, 2.96, 19.67], [2.09, 2.96, 21.76], [0.0, 4.43, 21.76], [2.09, 0.0, 21.76], [0.0, 0.02, 23.85], [2.09, 1.48, 23.82], [4.18, 2.98, 23.86], [2.09, 2.97, 25.96], [4.18, 4.48, 25.93], [2.09, 5.9, 25.93], [4.18, 0.22, 28.08], [2.09, 1.52, 27.88], [4.18, 3.08, 28.1], [2.08, 4.3, 48.97], [4.18, 2.84, 49.05], [4.17, 5.75, 49.04], [4.17, 1.34, 46.87], [2.08, 5.71, 46.81], [2.08, 2.89, 46.81], [2.08, 4.3, 44.54], [4.17, 2.76, 44.56], [4.17, 5.84, 44.56], [4.17, 1.34, 42.29], [2.09, 5.72, 42.29], [2.08, 2.87, 42.29], [2.08, 4.3, 40.03], [4.18, 2.77, 40.03], [4.17, 5.83, 40.03], [4.17, 1.34, 37.77], [2.09, 5.72, 37.77], [2.08, 2.87, 37.77], [2.08, 4.29, 35.53], [4.18, 2.76, 35.48], [4.18, 5.82, 35.46], [4.18, 1.37, 33.29], [2.09, 5.72, 33.01], [2.09, 2.89, 33.27], [2.09, 4.22, 30.89], [4.18, 2.94, 31.31], [4.18, 5.82, 30.12]], "relaxed_positions_A": [[4.18, 0.05, 7.24], [2.09, 1.48, 7.3], [4.18, 3.04, 6.95], [2.09, 2.96, 9.14], [0.0, 4.49, 9.21], [2.09, 0.0, 9.28], [0.0, 0.02, 11.34], [2.09, 1.49, 11.34], [4.18, 2.97, 11.28], [2.09, 2.96, 13.4], [0.0, 4.43, 13.4], [2.09, 5.91, 13.4], [0.0, 0.0, 15.49], [2.09, 1.48, 15.49], [0.0, 2.96, 15.49], [2.09, 2.96, 17.58], [0.0, 4.43, 17.58], [2.09, 0.0, 17.58], [0.0, 0.0, 19.67], [2.09, 1.48, 19.67], [0.0, 2.96, 19.67], [2.09, 2.96, 21.76], [0.0, 4.43, 21.76], [2.09, 0.0, 21.76], [0.0, 0.01, 23.85], [2.09, 1.48, 23.84], [4.18, 2.97, 23.85], [2.09, 2.95, 25.96], [4.18, 4.47, 25.94], [2.09, 5.89, 25.92], [4.18, 0.19, 28.08], [2.09, 1.5, 27.88], [4.18, 3.08, 28.08], [2.09, 4.25, 48.91], [4.18, 2.8, 48.99], [4.18, 5.71, 48.98], [4.17, 1.3, 46.81], [2.09, 5.66, 46.75], [2.08, 2.85, 46.75], [2.09, 4.26, 44.48], [4.18, 2.72, 44.5], [4.18, 5.8, 44.5], [4.18, 1.3, 42.22], [2.09, 5.68, 42.22], [2.09, 2.83, 42.22], [2.09, 4.26, 39.96], [4.18, 2.73, 39.97], [4.18, 5.79, 39.96], [4.18, 1.3, 37.71], [2.09, 5.68, 37.71], [2.09, 2.83, 37.71], [2.09, 4.24, 35.43], [4.18, 2.71, 35.45], [4.18, 5.78, 35.43], [4.18, 1.29, 33.2], [2.09, 5.65, 33.01], [2.09, 2.78, 33.27], [2.09, 4.22, 30.81], [4.18, 3.05, 31.42], [4.18, 5.9, 30.19]], "largest_force_eV_per_A": 0.063}, "notes_on_the_results": {"warnings": ["Alone, the slab of NbFeSb has states deep in its gap, as a face that isn't fully reconstructed does. Its bare levels, the dipole and the work may therefore be far from a real surface's, and so may the line-up where the crystals hardly bond.", "In the slab of BaF₂, the elements' potentials have shifted from the bulk's by amounts that differ by 0.34 eV, and their mean places its edges.", "The joined cell has next to no gap in r²SCAN, so the offsets depend on how the states there are filled."]}, "run_times": ["structure search with the learned potential PET-MAD and D3 (60 atoms): 142 s on 16 vCPUs (AMD EPYC).", "r²SCAN+rVV10 potentials and edges of a bulk crystal in our DFT code, 2 runs (3 atoms): 3 to 10 s each on 16 vCPUs (AMD EPYC).", "HSE06 band edges of a bulk crystal in our DFT code, 2 runs (3 atoms): 6 to 11 s each on 16 vCPUs (AMD EPYC).", "r²SCAN+rVV10 relaxation of a slab in our DFT code (60 atoms): 762 s on 16 vCPUs (Intel Xeon).", "r²SCAN+rVV10 single point of a slab in our DFT code, 3 runs (27 to 60 atoms): 27 to 81 s each on 16 vCPUs (Intel Xeon).", "r²SCAN+rVV10 relaxation of a slab in our DFT code, 2 runs (27 to 33 atoms): 27 to 96 s each on 16 vCPUs (Intel Xeon)."]}